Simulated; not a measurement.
{"property": "how strain changes a point defect's energies", "host": "germanium", "formula": "Ge", "defect": "an interstitial F paired with an interstitial H", "symbol": "F_i–H_i", "method": "Plane-wave PAW DFT, in a supercell of 256 sites with one k-point away from Γ, Gaussian smearing of 0.01 eV and no symmetry, at 0 K and without vibrations, dispersion or spin–orbit coupling. Each charge starts from its own lowest site, structure and spin, which a search of many sites, rebonded shapes and random moves had found in r²SCAN and HSE06, without strain and with an older build. HSE06 relaxed the atoms to 0.005 eV/Å without strain, and to 0.01 at each strain of the series. DD-r²SCAN and r²SCAN each moved the atoms again, without strain. Each method has its own lattice and elastic constants, and its cutoff's middle is 510 eV in HSE06, 570 eV in DD-r²SCAN and 570 eV in r²SCAN. DD-r²SCAN is a dielectric-dependent global hybrid on r²SCAN, whose 5.8% of exact exchange is the inverse of r²SCAN's optical permittivity. Each relaxed cell was searched for lower electronic states. A strained one starts from the unstrained structure and magnetic order, so another form may come lower under strain. Dipoles come from the stress less the perfect supercell's, averaged over the defect's own symmetry.", "known_error": "Against measurements, and as a share of their mean size, HSE06 missed the volumes of 12 dopants in Si, Ge, GaAs and diamond by 20% on average, the pressure shifts of 16 levels in Si, Ge, GaAs and InP by 19%, and the traceless dipoles of 6 defects in Si and diamond by 26%, with every clear sign right. Most of those levels' shifts are largely the band's own. No other host was checked, and so no oxide or nitride.", "definitions": "Strain and stress are positive in tension. The conventional cell's a lies along x and its b in the plane of x and y, and tensors are listed as xx, yy, zz, yz, xz and xy. The elastic dipole is minus the formation energy's slope in the strain, with the atoms' chemical potentials fixed. The relaxation volume is that energy's slope in the pressure, where 1 Å³ is 6.24 meV/GPa. It's the crystal's change of volume at a fixed number of sites. An atom's listed neighbours are only its nearest, and may leave out bonds that are over about a tenth longer. Germanium's gap and conduction edge are taken at L, as in the real crystal, though a method can put Γ lower. Under biaxial strain the crystal is a film on the named plane with a free face, and under uniaxial stress a bar along the named direction with free sides, both by linear elasticity. Slopes are for the printed orientation under each equivalent plane or direction. The series takes at each sign the one that lowers the energy most, as if the defect could turn.", "notes": ["In this host relaxation volumes, and the slopes that follow from them, depend on the supercell's size. In r²SCAN a larger supercell changed 9 of 13 tested states' relaxation volumes in this host by 12 to 36%."], "host_crystal": {"space_group": "Fd-3m", "a_b_c_Å": {"HSE06": [5.686, 5.686, 5.686], "DD-r²SCAN": [5.667, 5.667, 5.667], "r²SCAN": [5.676, 5.676, 5.676]}, "volume_per_atom_Å3": {"HSE06": 22.98, "DD-r²SCAN": 22.75, "r²SCAN": 22.86}, "bulk_modulus_GPa": {"HSE06": 72, "DD-r²SCAN": 74, "r²SCAN": 72}, "elastic_constants_in_HSE06_GPa": {"C11": 128, "C12": 44, "C44": 68}, "band_gap_eV": {"HSE06": 0.74, "DD-r²SCAN": 0.67, "r²SCAN": 0.43}, "gap_under_pressure_meV_per_GPa": {"HSE06": 51.2, "DD-r²SCAN": 48.4, "r²SCAN": 46.5}}, "states": [{"charge": 0, "net_spin_μB": 0, "structure_in_HSE06": {"point_group_within_0.04_Å": "3m", "in_words": "One F lies between the sites, with 1 Ge at 1.88 Å. One H lies between the sites, with 1 Ge at 1.56 Å and 1 Ge at 1.87 Å. The host's other largest moves are Ge by 0.61 Å and Ge by 0.35 Å.", "nearest_atoms_Å": ["F -1.08 1.08 1.08", "H 1.08 -1.08 -1.08", "Ge 1.98 -1.98 -1.98", "Ge 0.00 0.00 0.00"]}, "Bader_charges_and_volumes_in_HSE06": "F -0.85 e and 10.7 Å³; H -0.40 e and 8.0 Å³", "elastic_dipole_eV": {"HSE06": [8.9, 8.9, 8.9, 1.4, -1.4, -1.4], "DD-r²SCAN": [9.0, 9.0, 9.0, 1.3, -1.3, -1.3], "r²SCAN": [8.8, 8.8, 8.8, 1.3, -1.3, -1.3]}, "relaxation_volume_Å3": {"HSE06": 19.7, "DD-r²SCAN": 19.5, "r²SCAN": 19.7}, "slopes_of_the_formation_energy": {"meV_per_%_of_biaxial_strain": {"(0 0 1), (0 1 0), (1 0 0)": {"HSE06": -116, "DD-r²SCAN": -117, "r²SCAN": -115}}, "meV_per_%_of_strain_under_uniaxial_stress": {"[1 1 0], [1 0 1], [0 1 -1]": {"HSE06": -42, "DD-r²SCAN": -44, "r²SCAN": -43}, "[1 -1 0], [1 0 -1], [0 1 1]": {"HSE06": -71, "DD-r²SCAN": -71, "r²SCAN": -69}}}}], "agreement_of_the_methods": "Each of the defect's volumes and slopes has 3 methods. Of the 4 that aren't close to zero, they agree on every sign, and their range is a median 2% of the largest size.", "series_in_HSE06": {"hydrostatic_pressure": {"volume_change_%": [-1.5, 0.0, 1.5], "pressure_GPa": [1.12, 0.0, -1.04], "band_gap_eV": [0.796, 0.74, 0.686], "charge_0": {"change_in_formation_energy_meV": [136, 0, -130], "mean_distance_from_F_to_its_1_nearest_Ge_Å": [1.876, 1.875, 1.874], "mean_distance_from_H_to_its_1_nearest_Ge_Å": [1.557, 1.56, 1.563]}}, "biaxial_strain_on_(0 0 1)_unless_another_is_named": {"strain_%": [-2.0, -1.0, 0.0, 1.0, 2.0], "stress_GPa": [-3.05, -1.47, 0.0, 1.36, 2.62], "volume_change_per_unit_strain": 1.3, "band_gap_eV": [0.714, 0.735, 0.74, 0.598, 0.45], "charge_0": {"change_in_formation_energy_meV": [234, 116, 0, -114, -226], "mean_distance_from_F_to_its_1_nearest_Ge_Å": [1.877, 1.876, 1.875, 1.874, 1.873], "mean_distance_from_H_to_its_1_nearest_Ge_Å": [1.555, 1.557, 1.56, 1.562, 1.564]}}, "uniaxial_stress_along_[1 1 0]_unless_another_is_named": {"strain_%": [-1.0, 0.0, 1.0], "stress_GPa": [-1.42, 0.0, 1.35], "volume_change_per_unit_strain": 0.64, "band_gap_eV": [0.639, 0.74, 0.615], "charge_0": {"direction": ["[1 1 0]", null, "[1 -1 0]"], "change_in_formation_energy_meV": [43, 0, -72], "mean_distance_from_F_to_its_1_nearest_Ge_Å": [1.876, 1.875, 1.875], "mean_distance_from_H_to_its_1_nearest_Ge_Å": [1.56, 1.56, 1.562]}}}, "run_times": ["HSE06 relaxation and search for lower states of the perfect supercell, in the DFT code (256 atoms): 115 s on one H200.", "HSE06 relaxation and search for lower states, in the DFT code (258 atoms): 130 s on one H200.", "HSE06 relaxations and searches for lower states under strain of the perfect supercell, in the DFT code (256 atoms): 223 s on one H100.", "HSE06 relaxations and searches for lower states under strain of the perfect supercell, in the DFT code, 3 runs (256 atoms): 217 to 415 s each on one H200.", "HSE06 relaxations and searches for lower states under strain, in the DFT code (258 atoms): 974 s on one H200.", "DD-r²SCAN relaxation and search for lower states of the perfect supercell, in the DFT code (256 atoms): 132 s on one H200.", "DD-r²SCAN relaxation and search for lower states, in the DFT code (258 atoms): 146 s on one H200.", "r²SCAN relaxation and search for lower states of the perfect supercell, in the DFT code (256 atoms): 295 s on 32 vCPUs (AMD EPYC).", "r²SCAN relaxation and search for lower states, in the DFT code (258 atoms): 483 s on 32 vCPUs (AMD EPYC)."]}